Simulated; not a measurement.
{"formula": "La3Ni4Ga7", "space_group": "C2/m", "property": "Bader charges", "method": {"name": "r²SCAN, with Bader's analysis of the density", "program": "our DFT code", "known_error": "In our tests on over 100 crystals, our DFT code's and VASP's mean charges of an element differed by 0.01 e in the median, and by about 0.3 e at most, in perchlorates, where our DFT code's match a calculation with all the electrons."}, "notes": ["Sites are numbered by element in the order of the structure's list, and are given only where an element's atoms differ by 0.05 e or more.", "A Bader charge is not an oxidation state: in a salt it's usually smaller, and in an alloy it also counts how the atoms share the space.", "Our own script averages the atoms' charges, and gives any maximum of the density on a bond between two like atoms of a non-metal or metalloid to those atoms.", "Electrons between the atoms, as in an electride, count as an atom's unless the density has a maximum there."], "structure": {"cell": {"a": 15.829, "b": 4.242, "c": 9.092, "beta": 123.6}, "sites": [["La", "2a", 0, 0, 0], ["La", "4i", 0.3087, 0, 0.2878], ["Ni", "4i", 0.1115, 0, 0.8458], ["Ni", "4i", 0.3386, 0, 0.7057], ["Ga", "2c", 0, 0, 0.5], ["Ga", "4i", 0.1637, 0, 0.4299], ["Ga", "4i", 0.3368, 0, 0.9752], ["Ga", "4i", 0.4905, 0, 0.7076]], "relaxed_in": "r²SCAN", "starting_structure": "a guess, made by putting other elements into a known structure and scaling its cell"}, "values": {"mean_charges_e": {"La": 1.41, "Ni": -0.67, "Ga": -0.22}, "charges_of_unlike_sites_e": {"Ni1": -0.62, "Ni2": -0.72, "Ga1": -0.34, "Ga2": -0.15, "Ga3": -0.29, "Ga4": -0.15}, "mean_basin_volumes_Å3": {"La": 21.0, "Ni": 16.5, "Ga": 17.9}}, "ground_state": {"method": "r²SCAN", "program": "our DFT code", "energy_above_hull_meV_per_atom": 89, "magnetic_order": "none"}, "run_times": {"this_property": ["Our DFT code, r²SCAN single point with Bader charges (14 atoms, 400 k-points): 66 s on 16 vCPUs (Intel Xeon)."]}}